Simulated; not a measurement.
{"material": "R-3m KLaO₂(10-14) on F-43m TaRuSb(110)", "family": "junctions of semiconductors and insulators", "design": {"substrate": "TaRuSb", "film": "KLaO2", "fit": 1}, "method": "One abrupt interface between two stoichiometric slabs in vacuum, at 0 K, with the film strained to the substrate. Indices are on the axes of each space group's standard setting. Each crystal was relaxed beforehand in r²SCAN+rVV10 in VASP. The learned potential PET-MAD ranked its faces and endings, and with D3 chose the arrangement, and but for magnetic metals and some other magnets set the film's thinning and inner displacements and each slab's far face, which DFT holds as they are. r²SCAN+rVV10 in our DFT code (PAW, 480 eV, dipole correction) relaxed up to 6 Å on each side of the interface, and the same atoms of each slab alone, for up to three pairs of endings. The values are those of the pair with the highest work of separation less the cost of its two cuts, which is the potential's less what the bare slabs gain in DFT. Band edges are those of the unstrained bulk crystals in HSE06, plus any spin–orbit shift from r²SCAN in VASP, lined up by the atoms' potentials in each slab's middle, and followed to the interface along any field there.", "check_against_measurements": {"summary": "The valence offsets were compared with published measurements on 103 pairs, whatever face was measured, and the conduction offsets on 40, many of them derived from measured gaps. They were 0.91 and 0.93 eV off (root mean square). Half of the valence offsets were within 0.38 eV, but 19 missed by over 1 eV, and the worst by 3.9 eV. Sorted afterwards, those with a face that is said to be made neutral by a partly filled plane, or with a warning of a field, did no better than predicting no change, and those with a gap of over 6 eV were about 1.2 eV off. The work and the dipole are unchecked. About a fifth of the library was added after this comparison: most of its magnets, ordered alloys and semimetals, every crystal of over 24 atoms, and those with Pr, Nd or a noble gas.", "properties": {"valence offset": {"bar": "missed, with a mean error in a change of 0.92 eV, against a bar of 0.35 and 1.76 for predicting no change", "least_change_taken_as_resolved": "0.95 eV"}, "conduction offset": {"bar": "missed, with a mean error in a change of 0.70 eV, against a bar of 0.35 and 1.42 for predicting no change", "least_change_taken_as_resolved": "0.95 eV"}}}, "known_limit": "Our DFT code often warns that a k-mesh, which is shifted off Γ, lacks the crystal's symmetry. For 107 bulk crystals with that warning, the HSE06 gaps were within 0.1 eV of VASP's. Its effect on the slabs is untested.", "warnings": ["Nothing tests how far the two crystals would react in time, or whether this interface could be grown. Other faces, endings or oxygen contents can give very different values."], "caution": "Some of these results are doubtful; see the notes after them.", "substrate": {"formula": "TaRuSb", "space_group": "F-43m", "lattice_lengths_A": [6.141, 6.141, 6.141], "face": "(110)", "cells_in_the_ending": 1, "outer_planes_before_relaxing": "TaRuSb, TaRuSb at 2.2 Å", "on_the_relaxed_bare_face": "each element's outermost atom lies at a depth of 0.0 Å for Sb, 0.4 Å for Ru and 0.4 Å for Ta", "hse06_gap_eV": 1.25, "r2scan_rvv10_gap_without_spin_orbit_coupling_eV": 0.86, "spin_orbit_coupling_included": true, "bare_ionisation_energy_eV": 4.77, "bare_electron_affinity_eV": 3.52}, "film": {"formula": "KLaO2", "space_group": "R-3m", "lattice_lengths_A": [3.703, 3.703, 18.497], "face": "(10-14)", "cells_in_the_ending": 1, "outer_planes_before_relaxing": "KLaO, O at 0.4 Å, KLaO at 2.8 Å", "on_the_relaxed_bare_face": "each element's outermost atom lies at a depth of 0.0 Å for K, 0.1 Å for O and 0.1 Å for La", "note": "The lattice lengths are the unstrained crystal's, and the bare levels the strained film's.", "hse06_gap_eV": 5.13, "r2scan_rvv10_gap_without_spin_orbit_coupling_eV": 4.18, "spin_orbit_coupling_included": true, "bare_ionisation_energy_eV": 4.57, "bare_electron_affinity_eV": -0.56}, "fit": "3 cells of KLaO₂(10-14) on 3 of TaRuSb(110), with [20-2-1] along [1-1-2], in 80.0 Å² and 183 atoms; the film is strained by +0.2% and −4.3% in the plane and +1.7% along its normal", "values": {"valence_offset_eV": -2.22, "conduction_offset_eV": 1.66, "work_of_separation_J_per_m2": 1.14, "shortest_distance_across_A": 1.89, "interface_dipole_eV": -2.42, "alignment": "straddling (type I), with the lower conduction edge in TaRuSb and the higher valence edge in TaRuSb"}, "standard_errors": {}, "definitions": {"valence_offset_eV": "The film's valence edge less the substrate's.", "conduction_offset_eV": "The film's conduction edge less the substrate's.", "work_of_separation_J_per_m2": "The energy to part the interface into two relaxed slabs, with the film still strained.", "shortest_distance_across_A": "The shortest distance between an atom of the substrate and one of the film.", "interface_dipole_eV": "How far joining raises the film's levels against the substrate's, from where a common vacuum level puts them."}, "search": ["the learned potential PET-MAD, with D3's dispersion, relaxed 32 placings, and has a work of separation of 1.26 J/m² for this one", "TaRuSb ends, before relaxing and in one cell of its face, in TaRuSb, TaRuSb at 2.2 Å", "KLaO₂ ends, before relaxing and in one cell of its face, in KLaO, O at 0.4 Å, KLaO at 2.8 Å"], "other_endings": [], "bonding": "shortest distance across 1.89 Å (O–Ta, the film's atom first); contacts within 1.17 times their covalent radii and 0.7 Å of both atoms' shortest: O–Ta 1.3 per nm² at 1.89 Å, O–Ru 1.3 per nm² at 2.31 Å, K–Sb 3.8 per nm² at 3.24–3.84 Å, La–Sb 2.5 per nm² at 3.30–3.40 Å, K–Ta 3.8 per nm² at 3.46–4.03 Å, K–Ru 2.5 per nm² at 3.53–4.04 Å, La–Ta 2.5 per nm² at 3.62–3.76 Å, La–Ru 2.5 per nm² at 3.65–3.93 Å", "structure": {"cell_A": [[4.342, 6.141, 0.0], [-8.684, 6.141, 0.0], [0.0, 0.0, 56.0]], "symbols": "Ta Ru Sb Ta Ru Sb Ta Ru Sb Ta Ru Sb Ta Ru Sb Ta Ru Sb Ta Ru Sb Ta Ru Sb Ta Ru Sb Ta Ru Sb Ta Ru Sb Ta Ru Sb Ta Ru Sb Ta Ru Sb Ta Ru Sb Ta Ru Sb Ta Ru Sb Ta Ru Sb Ta Ru Sb Ta Ru Sb Ta Ru Sb Ta Ru Sb Ta Ru Sb Ta Ru Sb Ta Ru Sb Ta Ru Sb Ta Ru Sb Ta Ru Sb Ta Ru Sb Ta Ru Sb Ta Ru Sb Ta Ru Sb Ta Ru Sb O K La O O K La O O K La O O K La O O K La O O K La O O K La O O K La O O K La O O K La O O K La O O K La O O K La O O K La O O K La O O K La O O K La O O K La O O K La O O K La O O K La O", "substrate_atoms": 99, "positions_from_the_learned_potential_A": [[-4.34, 6.14, 7.75], [-6.51, 4.65, 7.74], [-4.34, 9.11, 7.43], [-2.17, 9.23, 9.72], [-4.34, 7.64, 9.79], [-2.17, 6.16, 9.84], [-4.34, 6.13, 11.97], [-6.51, 4.61, 11.96], [-4.34, 9.21, 11.93], [-2.17, 9.21, 14.11], [-4.34, 7.68, 14.11], [-2.17, 6.14, 14.11], [-4.34, 6.14, 16.28], [-6.51, 4.61, 16.28], [-4.34, 9.21, 16.28], [-2.17, 9.21, 18.45], [-4.34, 7.68, 18.45], [-2.17, 6.14, 18.45], [-4.34, 6.14, 20.63], [-2.17, 10.75, 20.63], [-4.34, 9.21, 20.63], [-2.17, 9.21, 22.8], [-4.34, 7.68, 22.8], [-2.17, 6.14, 22.8], [-4.32, 6.15, 24.97], [-6.51, 4.6, 24.94], [-4.34, 9.21, 24.96], [-2.17, 9.2, 27.12], [-4.34, 7.67, 27.1], [-2.25, 6.09, 27.24], [-4.41, 6.04, 29.49], [-2.15, 10.73, 29.11], [-4.33, 9.18, 29.29], [-4.34, 12.28, 7.75], [2.18, 4.65, 7.74], [0.0, 2.97, 7.43], [2.17, 3.09, 9.72], [-0.0, 1.5, 9.79], [-6.51, 6.16, 9.84], [-4.34, 12.27, 11.97], [2.17, 4.61, 11.96], [0.0, 3.07, 11.93], [2.17, 3.07, 14.11], [0.0, 1.54, 14.11], [-6.51, 6.14, 14.11], [-8.68, 6.14, 16.28], [2.17, 4.61, 16.28], [0.0, 3.07, 16.28], [2.17, 3.07, 18.45], [0.0, 1.54, 18.45], [-6.51, 6.14, 18.45], [0.0, 0.0, 20.63], [2.17, 4.61, 20.63], [0.0, 3.07, 20.63], [-6.51, 9.21, 22.8], [0.0, 1.54, 22.8], [-6.51, 6.14, 22.8], [-4.33, 12.27, 24.92], [2.17, 4.6, 24.93], [-0.01, 3.09, 24.95], [2.18, 3.09, 27.12], [-0.01, 1.51, 27.04], [-6.45, 6.17, 27.07], [-4.35, 12.19, 28.99], [2.14, 4.66, 29.17], [0.07, 2.85, 29.37], [0.0, 6.14, 7.75], [-2.17, 4.65, 7.74], [0.0, 9.11, 7.43], [-2.17, 3.09, 9.72], [-0.0, 7.64, 9.79], [2.17, 6.16, 9.84], [0.0, 6.13, 11.97], [-2.17, 4.61, 11.96], [0.0, 9.21, 11.93], [-2.17, 3.07, 14.11], [0.0, 7.68, 14.11], [2.17, 6.14, 14.11], [0.0, 6.14, 16.28], [-2.17, 4.61, 16.28], [-4.34, 3.07, 16.28], [-2.17, 3.07, 18.45], [0.0, 7.68, 18.45], [2.17, 6.14, 18.45], [0.0, 6.14, 20.63], [-2.17, 4.61, 20.63], [0.0, 9.21, 20.63], [-2.17, 3.07, 22.8], [0.0, 7.68, 22.8], [2.17, 6.14, 22.8], [-0.03, 6.14, 24.95], [-2.18, 4.61, 25.01], [-4.33, 3.08, 24.96], [-2.17, 3.09, 27.22], [-0.02, 7.63, 27.07], [2.16, 6.17, 27.02], [0.01, 6.06, 29.11], [-2.09, 4.69, 29.56], [-0.01, 9.01, 29.4], [-5.44, 5.52, 48.44], [-5.65, 8.3, 48.57], [-3.42, 11.46, 48.38], [-2.94, 9.06, 48.18], [-0.67, 9.19, 46.01], [-5.23, 5.82, 45.73], [-3.08, 8.87, 45.8], [-5.45, 8.58, 45.53], [-3.16, 8.74, 43.3], [-3.38, 11.51, 43.09], [-5.55, 8.43, 43.09], [-5.04, 6.08, 42.87], [-2.77, 6.22, 40.62], [-2.99, 8.99, 40.41], [-5.16, 5.91, 40.41], [-7.54, 5.61, 40.19], [-5.28, 5.75, 37.94], [-5.5, 8.51, 37.73], [-7.66, 5.44, 37.73], [-2.81, 9.23, 37.52], [-0.49, 9.45, 35.26], [-5.08, 6.07, 35.15], [-2.91, 9.08, 35.03], [-5.28, 8.76, 34.8], [-3.03, 9.05, 32.71], [-4.51, 3.88, 32.48], [-2.19, 6.97, 32.04], [-4.62, 6.43, 31.33], [0.35, 1.43, 48.44], [0.14, 4.2, 48.57], [2.37, 7.36, 48.38], [2.85, 4.96, 48.18], [-3.57, 11.24, 46.01], [0.56, 1.73, 45.73], [2.71, 4.77, 45.8], [0.34, 4.49, 45.53], [2.63, 4.65, 43.3], [2.41, 7.41, 43.09], [0.24, 4.34, 43.09], [0.75, 1.99, 42.87], [-5.67, 8.27, 40.62], [2.8, 4.89, 40.41], [0.63, 1.82, 40.41], [-1.75, 1.52, 40.19], [0.51, 1.66, 37.94], [0.29, 4.42, 37.73], [-1.87, 1.35, 37.73], [2.98, 5.14, 37.52], [-3.4, 11.44, 35.28], [0.69, 1.93, 35.11], [2.87, 5.0, 35.03], [0.45, 4.7, 34.8], [2.75, 4.8, 32.68], [-7.64, 5.6, 32.27], [-5.44, 8.7, 32.33], [1.01, 2.24, 32.59], [-2.55, 3.47, 48.44], [-2.76, 6.25, 48.57], [-0.52, 9.41, 48.38], [-0.05, 7.01, 48.18], [2.22, 7.14, 46.01], [-2.33, 3.78, 45.73], [-0.18, 6.82, 45.8], [-2.55, 6.53, 45.53], [-0.27, 6.69, 43.3], [-0.49, 9.46, 43.09], [-2.65, 6.39, 43.09], [-2.14, 4.03, 42.87], [0.12, 4.17, 40.62], [-0.1, 6.94, 40.41], [-2.26, 3.87, 40.41], [-4.65, 3.56, 40.19], [-2.38, 3.7, 37.94], [-2.6, 6.47, 37.73], [-4.77, 3.39, 37.73], [0.08, 7.18, 37.52], [2.35, 7.35, 35.31], [-2.17, 3.99, 35.03], [-0.01, 7.05, 35.01], [-2.4, 6.73, 34.54], [0.01, 6.89, 32.64], [-1.88, 1.43, 31.92], [0.35, 4.45, 32.35], [-1.99, 4.56, 31.75]], "relaxed_positions_A": [[-4.34, 6.14, 7.75], [-6.51, 4.65, 7.74], [-4.34, 9.11, 7.43], [-2.17, 9.23, 9.72], [-4.34, 7.64, 9.79], [-2.17, 6.16, 9.84], [-4.34, 6.13, 11.97], [-6.51, 4.61, 11.96], [-4.34, 9.21, 11.93], [-2.17, 9.21, 14.11], [-4.34, 7.68, 14.11], [-2.17, 6.14, 14.11], [-4.34, 6.14, 16.28], [-6.51, 4.61, 16.28], [-4.34, 9.21, 16.28], [-2.17, 9.21, 18.45], [-4.34, 7.68, 18.45], [-2.17, 6.14, 18.45], [-4.34, 6.14, 20.63], [-2.17, 10.75, 20.63], [-4.34, 9.21, 20.63], [-2.17, 9.21, 22.8], [-4.34, 7.68, 22.8], [-2.17, 6.14, 22.8], [-4.33, 6.15, 24.97], [-6.51, 4.61, 24.95], [-4.34, 9.21, 24.96], [-2.17, 9.22, 27.15], [-4.33, 7.69, 27.1], [-2.23, 6.11, 27.23], [-4.39, 6.08, 29.49], [-2.14, 10.75, 29.13], [-4.32, 9.19, 29.31], [-4.34, 12.28, 7.75], [2.18, 4.65, 7.74], [0.0, 2.97, 7.43], [2.17, 3.09, 9.72], [-0.0, 1.5, 9.79], [-6.51, 6.16, 9.84], [-4.34, 12.27, 11.97], [2.17, 4.61, 11.96], [0.0, 3.07, 11.93], [2.17, 3.07, 14.11], [0.0, 1.54, 14.11], [-6.51, 6.14, 14.11], [-8.68, 6.14, 16.28], [2.17, 4.61, 16.28], [0.0, 3.07, 16.28], [2.17, 3.07, 18.45], [0.0, 1.54, 18.45], [-6.51, 6.14, 18.45], [0.0, 0.0, 20.63], [2.17, 4.61, 20.63], [0.0, 3.07, 20.63], [-6.51, 9.21, 22.8], [0.0, 1.54, 22.8], [-6.51, 6.14, 22.8], [-4.33, 12.27, 24.93], [2.17, 4.6, 24.96], [-0.01, 3.08, 24.96], [2.18, 3.11, 27.16], [0.0, 1.49, 27.08], [-6.44, 6.17, 27.08], [-4.33, 12.23, 29.03], [2.16, 4.68, 29.24], [0.06, 2.85, 29.39], [0.0, 6.14, 7.75], [-2.17, 4.65, 7.74], [0.0, 9.11, 7.43], [-2.17, 3.09, 9.72], [-0.0, 7.64, 9.79], [2.17, 6.16, 9.84], [0.0, 6.13, 11.97], [-2.17, 4.61, 11.96], [0.0, 9.21, 11.93], [-2.17, 3.07, 14.11], [0.0, 7.68, 14.11], [2.17, 6.14, 14.11], [0.0, 6.14, 16.28], [-2.17, 4.61, 16.28], [-4.34, 3.07, 16.28], [-2.17, 3.07, 18.45], [0.0, 7.68, 18.45], [2.17, 6.14, 18.45], [0.0, 6.14, 20.63], [-2.17, 4.61, 20.63], [0.0, 9.21, 20.63], [-2.17, 3.07, 22.8], [0.0, 7.68, 22.8], [2.17, 6.14, 22.8], [-0.03, 6.14, 24.96], [-2.17, 4.61, 25.01], [-4.33, 3.07, 24.97], [-2.17, 3.11, 27.24], [-0.01, 7.63, 27.1], [2.15, 6.16, 27.07], [0.01, 6.12, 29.18], [-2.1, 4.72, 29.55], [0.02, 9.03, 29.39], [-5.44, 5.57, 48.44], [-5.65, 8.35, 48.57], [-3.41, 11.51, 48.38], [-2.94, 9.11, 48.18], [-0.67, 9.24, 46.01], [-5.22, 5.88, 45.73], [-3.07, 8.92, 45.8], [-5.44, 8.63, 45.53], [-3.16, 8.79, 43.3], [-3.38, 11.56, 43.09], [-5.54, 8.48, 43.09], [-5.03, 6.13, 42.87], [-2.77, 6.27, 40.62], [-2.99, 9.04, 40.41], [-5.15, 5.96, 40.41], [-7.54, 5.66, 40.2], [-5.27, 5.8, 37.94], [-5.49, 8.57, 37.73], [-7.66, 5.49, 37.73], [-2.81, 9.28, 37.52], [-0.5, 9.48, 35.27], [-5.08, 6.09, 35.14], [-2.92, 9.11, 35.04], [-5.29, 8.8, 34.8], [-3.03, 9.09, 32.72], [-4.52, 3.84, 32.48], [-2.23, 6.96, 32.08], [-4.73, 6.38, 31.33], [0.35, 1.48, 48.44], [0.14, 4.25, 48.57], [2.38, 7.42, 48.38], [2.85, 5.01, 48.18], [-3.56, 11.29, 46.01], [0.57, 1.78, 45.73], [2.72, 4.82, 45.8], [0.35, 4.54, 45.53], [2.63, 4.7, 43.3], [2.41, 7.46, 43.09], [0.25, 4.39, 43.09], [0.76, 2.04, 42.87], [-5.66, 8.32, 40.62], [2.8, 4.94, 40.41], [0.64, 1.87, 40.41], [-1.75, 1.57, 40.2], [0.52, 1.71, 37.94], [0.3, 4.47, 37.73], [-1.87, 1.4, 37.73], [2.98, 5.19, 37.52], [-3.41, 11.48, 35.27], [0.7, 1.98, 35.15], [2.88, 5.05, 35.01], [0.46, 4.74, 34.81], [2.73, 4.81, 32.6], [-7.65, 5.62, 32.3], [-5.47, 8.69, 32.37], [0.98, 2.25, 32.65], [-2.54, 3.52, 48.44], [-2.75, 6.3, 48.57], [-0.52, 9.46, 48.38], [-0.04, 7.06, 48.18], [2.23, 7.2, 46.01], [-2.33, 3.83, 45.73], [-0.18, 6.87, 45.8], [-2.55, 6.58, 45.53], [-0.26, 6.74, 43.3], [-0.48, 9.51, 43.09], [-2.65, 6.44, 43.09], [-2.14, 4.09, 42.87], [0.13, 4.23, 40.62], [-0.09, 6.99, 40.41], [-2.26, 3.92, 40.41], [-4.64, 3.61, 40.2], [-2.38, 3.75, 37.94], [-2.6, 6.52, 37.73], [-4.76, 3.45, 37.73], [0.09, 7.23, 37.52], [2.34, 7.38, 35.29], [-2.18, 4.02, 34.99], [-0.02, 7.08, 35.02], [-2.42, 6.76, 34.56], [-0.01, 6.9, 32.63], [-1.88, 1.47, 32.0], [0.31, 4.46, 32.38], [-2.03, 4.58, 31.86]], "largest_force_eV_per_A": 0.066}, "notes_on_the_results": {"warnings": ["Alone, the slab of TaRuSb has states deep in its gap, as a face that isn't fully reconstructed does. Its bare levels, the dipole and the work may therefore be far from a real surface's, and so may the line-up where the crystals hardly bond."]}, "run_times": ["structure search with the learned potential PET-MAD and D3 (183 atoms): 197 s on 16 vCPUs (Intel Xeon).", "r²SCAN+rVV10 potentials and edges of a bulk crystal in our DFT code, 2 runs (3 to 4 atoms): 4 to 5 s each on 16 vCPUs (AMD EPYC).", "HSE06 band edges of a bulk crystal in our DFT code, 2 runs (3 to 4 atoms): 6 to 8 s each on 16 vCPUs (AMD EPYC).", "r²SCAN+rVV10 relaxation of a slab in our DFT code, 3 runs (84 to 183 atoms): 50 to 1,517 s each on 16 vCPUs (Intel Xeon).", "r²SCAN+rVV10 single point of a slab in our DFT code, 3 runs (84 to 183 atoms): 60 to 682 s each on 16 vCPUs (AMD EPYC, Intel Xeon)."]}